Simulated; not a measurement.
{"subject": "Diffusion of Cl in place of Si, with one Si vacancy, along the (110) twin boundary of NiSi (MnP type)", "series": ["Vacancies, alone or with a guest, diffusing along the (110) twin boundary of NiSi (MnP type), in which the moving element changes", "Diffusion of Cl in place of Si, with one Si vacancy, along grain boundaries of NiSi (MnP type), in which the boundary changes"], "method": "Plane-wave PAW r²SCAN, at a cutoff of 480 eV, with no spin–orbit coupling, zero-point energy, tunnelling or entropy. The periodic cell has 144 sites and one defect, 8.3 Å from its images. Its size is fixed, as are the atoms at its second boundary, 12.5 Å away. The perfect crystal's cell has 96 sites, and meshes that are about as dense. A learned potential proposed the defect's forms and the hops between them, some of several atoms at once, within about 4.5 Å of the boundary. An optimiser of ours then relaxed on r²SCAN's forces the forms that might be lowest, and the forms and saddles of the lowest routes, aiming at 0.03 eV/Å, on 6 k-points and with a Gaussian smearing of 0.25 eV. Those runs had no spin. It passed by those of the host's hops that the potential, corrected by the case's DFT results, put about 0.3 eV or more under their route's top. Hops in which atoms pass from site to site in a ring round the cell, or that take an antisite about half its width from the rest of the defect, were left out. Each relaxed hop was traced from end to end, in steps that move no atom by more than about 1 Å, so a short one may have no points but its ends and its top. No frequencies were calculated. Each energy is a single point on 36 k-points, with a search for lower electronic states, extrapolated from a smearing of 0.15 eV. There the program solves a few k-points and interpolates to the rest, and the search's trials take a coarser mesh. The other methods are such single points on r²SCAN's deciding structures, on 36 k-points, scaled to their own volume of NiSi: PBEsol (390 eV, lengths × 0.9978) and RPBE (390 eV, lengths × 1.0162). Lengths, charges and moments are r²SCAN's. A route is a chain of hops that carries Cl on without end, at least partly along the named direction, and its migration barrier is its highest point over that defect's lowest form. A guest and its vacancy or extra atom travel together, within about half the cell's width, so routes on which they part are left out. Of the host's atoms only Si was sent from site to site, so forms and routes with antisites weren't sought, though any that turned up count. They could raise or lower the barrier. Each migration barrier counts from the lowest state in its own cell, so where the boundary binds the mover it can have a higher one than the crystal and still carry more.", "known_errors": "In random cases without a gap, a second search, twice as hard and on another potential, changed the easiest direction's value by 0.03 eV on average (2% of the mean value), and by over 0.1 eV in 4 of 32, and the other direction's by 0.02 eV on average (1% of the mean value), and by over 0.1 eV in 3 of 32. In tests, mostly of metals' grain boundaries, a new search in a cell of about twice the area changed the easiest direction's value by 0.15 eV on average (8% of the mean value), and by over 0.1 eV in 7 of 12, and the other direction's by 0.13 eV on average (6% of the mean value), and by over 0.1 eV in 3 of 11. One ordered boundary or interface at 0 K isn't a real one, which is more disordered and has many routes. ", "lab_check": "Too few measurements could be compared to pass or fail our migration barriers in conducting compounds. The mean error of r²SCAN was 1.56 eV for 3 loosely measured activation energies of guests in films of TiN (205% of their size, with all of ours too high). Such measurements disagree widely, and a film may have open gaps between its grains.", "clean_boundary": {"method": "r²SCAN", "crystal": "MnP type", "disorientation_deg": 66.63, "energy_J_m2": 0.647, "excess_volume_A": -0.05, "work_of_separation_J_m2": 3.24, "roomiest_hole_radius_A": 1.94, "roomiest_hole_radius_in_the_bulk_A": 1.93, "repeat_in_coincidence_cells": 1, "found_by": "A search of 999 trials on interatomic potentials, ranked by the learned PET-MAD, varied the grains' slide, the boundary's number of atoms and its repeat, at the crystal's composition. r²SCAN relaxed the lowest candidates, and this is the lowest of those that ended soundly, or the simplest that ties with it."}, "doubts": ["Some of these results are doubtful; see the notes after them."], "in_the_perfect_crystal": [{"defect": "Cl in place of Si, with one Si vacancy", "searched": {"PET-MAD": {"starts": 53, "forms": 23, "paths": 134}, "r²SCAN": {"forms": 4, "paths": 4, "further_tops_looked_at": 3}}, "forms": [{"form": "A", "Cl": {"neighbours_A": {"Ni": [2.23, 2.27, 2.31, 2.4]}, "next_atom_beyond_those_A": 2.67, "Voronoi_volume_A3": 14.7, "from_the_nearest_Si_site_A": 0.37, "Bader_charge_e": -0.56}, "emptiest_Si_site_before_it_was_emptied": {"neighbours_A": {"Ni": [2.26, 2.31, 2.31, 2.36, 2.39, 2.39], "Si": [2.65, 2.65]}, "next_atom_beyond_those_A": 3.16, "Voronoi_volume_A3": 12.3}, "nearest_atom_to_that_site_now_A": 2.27, "Cl_to_that_A": 2.32, "over_the_lowest_form_eV": {"r²SCAN": 0.0}}, {"form": "B", "Cl": {"neighbours_A": {"Ni": [2.22, 2.26, 2.32, 2.5, 2.53, 2.6], "Si": [2.75]}, "next_atom_beyond_those_A": 2.96, "Voronoi_volume_A3": 13.5, "from_the_nearest_Si_site_A": 0.24, "Bader_charge_e": -0.57}, "emptiest_Si_site_before_it_was_emptied": {"neighbours_A": {"Ni": [2.26, 2.31, 2.31, 2.36, 2.39, 2.39], "Si": [2.65, 2.65]}, "next_atom_beyond_those_A": 3.16, "Voronoi_volume_A3": 12.3}, "nearest_atom_to_that_site_now_A": 2.27, "Cl_to_that_A": 3.16, "over_the_lowest_form_eV": {"r²SCAN": 0.61}}, {"form": "C", "Cl": {"neighbours_A": {"Ni": [2.11], "Si": [2.2]}, "next_atom_beyond_those_A": 2.65, "Voronoi_volume_A3": 18.4, "from_the_nearest_Si_site_A": 1.76, "Bader_charge_e": -0.74}, "emptiest_Si_site_before_it_was_emptied": {"neighbours_A": {"Ni": [2.26, 2.31, 2.31, 2.36, 2.39, 2.39], "Si": [2.65, 2.65]}, "next_atom_beyond_those_A": 3.16, "Voronoi_volume_A3": 12.3}, "nearest_atom_to_that_site_now_A": 1.78, "Cl_to_that_A": 1.78, "host_atoms_well_off_their_sites": 1, "over_the_lowest_form_eV": {"r²SCAN": 1.32}}], "main_hops": [{"hop": 1, "between_forms": ["B", "C"], "atoms_that_move_A": [["Ni", 1.71], ["Cl", 1.62]], "Cl_at_the_top": {"neighbours_A": {"Ni": [2.12, 2.27], "Si": [2.23]}, "next_atom_beyond_those_A": 2.72, "Voronoi_volume_A3": 17.4, "Bader_charge_e": -0.69}, "top_over_its_two_ends_eV": {"r²SCAN": [0.84, 0.13]}, "top_over_the_lowest_form_eV": {"r²SCAN": 1.45}}], "lowest_route_in_any_direction": {"hops_in_a_repeat": 10, "repeat_A": 3.34, "highest_hop": 1, "migration_barrier_eV": {"r²SCAN": 1.45, "PBEsol": 1.47, "RPBE": 1.27}}}], "at_the_boundary": [{"defect": "Cl in place of Si, with one Si vacancy", "searched": {"PET-MAD": {"starts": 146, "forms": 140, "paths": 711}, "r²SCAN": {"forms": 11, "paths": 8, "further_tops_looked_at": 17}}, "forms": [{"form": "A", "Cl": {"height_A": 0.6, "neighbours_A": {"Ni": [2.26, 2.29, 2.31, 2.41]}, "next_atom_beyond_those_A": 2.89, "Voronoi_volume_A3": 15.3, "from_the_nearest_Si_site_A": 0.68, "Bader_charge_e": -0.57}, "emptiest_Si_site_before_it_was_emptied": {"height_A": 0.41, "neighbours_A": {"Ni": [2.31, 2.33, 2.35, 2.35, 2.44, 2.64, 2.64], "Si": [2.5, 2.6, 2.66]}, "next_atom_beyond_those_A": 3.26, "Voronoi_volume_A3": 11.8}, "nearest_atom_to_that_site_now_A": 1.86, "Cl_to_that_A": 1.86, "over_the_lowest_form_eV": {"r²SCAN": 0.0}}, {"form": "B", "Cl": {"height_A": 0.77, "neighbours_A": {"Ni": [2.18, 2.23, 2.35]}, "next_atom_beyond_those_A": 2.66, "Voronoi_volume_A3": 14.8, "from_the_nearest_Si_site_A": 0.48, "Bader_charge_e": -0.6}, "emptiest_Si_site_before_it_was_emptied": {"height_A": 0.41, "neighbours_A": {"Ni": [2.31, 2.33, 2.35, 2.35, 2.44, 2.64, 2.64], "Si": [2.5, 2.6, 2.66]}, "next_atom_beyond_those_A": 3.26, "Voronoi_volume_A3": 11.8}, "nearest_atom_to_that_site_now_A": 2.16, "Cl_to_that_A": 2.16, "over_the_lowest_form_eV": {"r²SCAN": 0.36}}, {"form": "C", "Cl": {"height_A": 0.74, "neighbours_A": {"Ni": [2.22, 2.33, 2.34], "Si": [2.23]}, "next_atom_beyond_those_A": 2.79, "Voronoi_volume_A3": 14.3, "from_the_nearest_Si_site_A": 0.5, "Bader_charge_e": -0.75}, "emptiest_Si_site_before_it_was_emptied": {"height_A": 0.97, "neighbours_A": {"Ni": [2.28, 2.29, 2.29, 2.31, 2.33], "Si": [2.5, 2.54, 2.6]}, "next_atom_beyond_those_A": 3.17, "Voronoi_volume_A3": 12.1}, "nearest_atom_to_that_site_now_A": 1.14, "Cl_to_that_A": 4.37, "host_atoms_well_off_their_sites": 1, "over_the_lowest_form_eV": {"r²SCAN": 0.66}}, {"form": "D", "Cl": {"height_A": 0.96, "neighbours_A": {"Ni": [2.29, 2.3, 2.35, 2.36, 2.41], "Si": [2.63, 2.7, 2.73]}, "next_atom_beyond_those_A": 3.21, "Voronoi_volume_A3": 13.0, "from_the_nearest_Si_site_A": 0.08, "Bader_charge_e": -0.61}, "emptiest_Si_site_before_it_was_emptied": {"height_A": 2.24, "neighbours_A": {"Ni": [2.28, 2.32, 2.33, 2.39, 2.4, 2.44], "Si": [2.59, 2.66]}, "next_atom_beyond_those_A": 3.1, "Voronoi_volume_A3": 12.5}, "nearest_atom_to_that_site_now_A": 2.19, "Cl_to_that_A": 4.41, "over_the_lowest_form_eV": {"r²SCAN": 1.7}}, {"form": "E", "Cl": {"height_A": 0.6, "neighbours_A": {"Si": [2.22, 2.29], "Ni": [2.22, 2.29]}, "next_atom_beyond_those_A": 2.72, "Voronoi_volume_A3": 14.4, "from_the_nearest_Si_site_A": 1.89, "Bader_charge_e": -0.89}, "emptiest_Si_site_before_it_was_emptied": {"height_A": 0.97, "neighbours_A": {"Ni": [2.28, 2.29, 2.29, 2.31, 2.33], "Si": [2.5, 2.54, 2.6]}, "next_atom_beyond_those_A": 3.17, "Voronoi_volume_A3": 12.1}, "nearest_atom_to_that_site_now_A": 1.29, "Cl_to_that_A": 2.3, "host_atoms_well_off_their_sites": 1, "over_the_lowest_form_eV": {"r²SCAN": 1.78}}], "main_hops": [{"hop": 1, "between_forms": ["one that isn't listed", "one that isn't listed"], "atoms_that_move_A": [["Si", 2.66], ["Ni", 1.49], ["Cl", 1.01]], "Cl_at_the_top": {"height_A": 0.76, "neighbours_A": {"Si": [2.23], "Ni": [2.24, 2.34, 2.39]}, "next_atom_beyond_those_A": 3.04, "Voronoi_volume_A3": 15.0, "Bader_charge_e": -0.73}, "top_over_the_lowest_form_eV": {"r²SCAN": 2.01}}, {"hop": 2, "between_forms": ["C", "E"], "atoms_that_move_A": [["Cl", 2.21], ["Si", 0.99]], "Cl_at_the_top": {"height_A": 0.28, "neighbours_A": {"Si": [2.21, 2.47, 2.52, 2.69], "Ni": [2.32, 2.8, 2.83]}, "next_atom_beyond_those_A": 3.02, "Voronoi_volume_A3": 14.9, "Bader_charge_e": -0.81}, "top_over_its_two_ends_eV": {"r²SCAN": [1.4, 0.28]}, "top_over_the_lowest_form_eV": {"r²SCAN": 2.06}}, {"hop": 3, "between_forms": ["D", "B"], "atoms_that_move_A": [["Si", 3.27]], "Si_at_the_top": {"height_A": 0.91, "neighbours_A": {"Ni": [2.15, 2.22, 2.3, 2.58], "Si": [2.29, 2.41]}, "next_atom_beyond_those_A": 2.77, "Voronoi_volume_A3": 13.1, "Bader_charge_e": 0.37}, "top_over_its_two_ends_eV": {"r²SCAN": [0.4, 1.73]}, "top_over_the_lowest_form_eV": {"r²SCAN": 2.1}}], "lowest_route_along_[001]": {"hops_in_a_repeat": 22, "repeat_A": {"[001]": 5.57, "[1-10]": 6.11}, "highest_hop": 3, "migration_barrier_eV": {"r²SCAN": 2.1, "PBEsol": 2.13, "RPBE": 1.84}}, "lowest_route_along_[1-10]": {"hops_in_a_repeat": 22, "repeat_A": {"[001]": 5.57, "[1-10]": 6.11}, "highest_hop": 3, "migration_barrier_eV": {"r²SCAN": 2.1, "PBEsol": 2.13, "RPBE": 1.84}}}], "result": {"in the perfect crystal": {"migration_barrier_eV": {"r²SCAN": 1.45, "PBEsol": 1.47, "RPBE": 1.27}}, "along [001]": {"migration_barrier_eV": {"r²SCAN": 2.1, "PBEsol": 2.13, "RPBE": 1.84}}, "along [1-10]": {"migration_barrier_eV": {"r²SCAN": 2.1, "PBEsol": 2.13, "RPBE": 1.84}}, "segregation_energy_eV_negative_if_bound": {"r²SCAN": -1.29, "PBEsol": -1.27, "RPBE": -1.14}, "easiest_top_over_the_lowest_state_in_the_perfect_crystal_eV": {"r²SCAN": 0.8, "PBEsol": 0.86, "RPBE": 0.7}, "easiest_direction_less_the_perfect_crystal_eV": {"r²SCAN": 0.65, "PBEsol": 0.66, "RPBE": 0.57}, "agreement": "The methods agree on the sign. In r²SCAN, PBEsol and RPBE the migration barrier is higher along the boundary. They span 0.09 eV, or 14% of the largest.", "with_the_segregation_energy_counted": {"about": "That difference plus the segregation energy is the change in the activation energy of the flux that this defect carries, while it's dilute and in equilibrium with the perfect crystal. A strongly bound one soon fills its sites, and then gains less. Another defect may carry more.", "easiest_direction_less_the_perfect_crystal_eV": {"r²SCAN": -0.64, "PBEsol": -0.61, "RPBE": -0.57}, "agreement": "The methods agree on the sign. In r²SCAN, PBEsol and RPBE that flux has a lower activation energy along the boundary. They span 0.07 eV, or 11% of the largest."}, "log10_rates": {"about": "The common logarithm of (kT/h) exp(−E/kT), per second, with that migration barrier as E. The prefactor is assumed, and entropies and correlation are left out, so it may be off by a few powers of ten. It's for a defect that is already there.", "at_100_C": {"easiest direction": {"r²SCAN": -15.5, "PBEsol": -15.9, "RPBE": -12.0, "spread": 3.9}, "perfect crystal": {"r²SCAN": -6.7, "PBEsol": -7.0, "RPBE": -4.3, "spread": 2.7}}, "at_400_C": {"easiest direction": {"r²SCAN": -2.6, "PBEsol": -2.8, "RPBE": -0.6, "spread": 2.2}, "perfect crystal": {"r²SCAN": 2.3, "PBEsol": 2.1, "RPBE": 3.6, "spread": 1.5}}}}, "structures": {"of": "Cl in place of Si, with one Si vacancy, at the boundary, relaxed in r²SCAN", "cell_A": [[5.5689, 6.1081, 0.0], [-5.5689, 6.1081, 0.0], [0.0, 0.0, 25.0817]], "boundary_at_z_A": 12.54, "symbols": "Ni Ni Ni Ni Ni Ni Ni Ni Ni Ni Ni Ni Si Si Si Si Si Si Si Si Si Si Si Si Ni Ni Ni Ni Ni Ni Ni Ni Ni Ni Ni Ni Ni Ni Ni Ni Ni Ni Ni Ni Ni Ni Ni Ni Ni Ni Ni Ni Ni Ni Ni Ni Ni Ni Ni Ni Ni Ni Ni Ni Ni Ni Ni Ni Ni Ni Ni Ni Ni Ni Ni Ni Ni Ni Ni Ni Ni Ni Ni Ni Si Si Si Si Si Si Si Si Si Si Si Si Si Si Si Si Si Si Si Si Si Si Si Si Si Si Si Si Si Si Si Si Si Si Si Si Si Si Si Si Si Si Si Si Si Si Si Si Si Si Si Si Si Si Si Si Si Si Cl", "lowest_form_A": [[5.26, 5.53, 0.01], [3.11, 4.83, 1.3], [0.39, 1.62, 1.34], [3.17, 4.68, 23.75], [0.33, 1.78, 23.78], [2.47, 2.48, 25.08], [5.26, 11.64, 0.01], [3.11, 10.94, 1.3], [0.39, 7.73, 1.34], [3.17, 10.78, 23.75], [0.33, 7.89, 23.78], [2.47, 8.59, 25.08], [4.61, 3.31, 0.41], [3.81, 0.9, 0.97], [0.95, 5.47, 1.93], [3.74, 2.42, 23.15], [1.02, 3.96, 24.11], [1.82, 0.26, 24.67], [4.61, 9.42, 0.41], [3.81, 7.01, 0.97], [0.95, 11.58, 1.93], [3.74, 8.52, 23.15], [1.02, 10.06, 24.11], [1.82, 6.37, 24.67], [5.22, 3.77, 2.74], [2.46, 0.8, 2.87], [0.35, 5.94, 4.17], [3.13, 2.96, 4.2], [5.24, 1.99, 5.55], [2.45, 5.11, 5.58], [0.34, 4.13, 6.94], [3.14, 1.14, 7.01], [5.24, 0.19, 8.36], [2.46, 3.3, 8.37], [0.35, 2.33, 9.66], [3.15, 5.44, 9.77], [2.36, 1.45, 11.22], [5.29, 4.55, 11.08], [3.13, 3.65, 12.57], [0.29, 0.53, 12.56], [2.48, 1.12, 13.84], [5.08, 4.57, 13.94], [0.35, 2.29, 15.28], [3.08, 5.27, 15.42], [5.21, 0.13, 16.72], [2.43, 3.12, 16.74], [0.32, 4.1, 18.07], [3.1, 0.98, 18.12], [5.23, 1.99, 19.49], [2.44, 4.98, 19.54], [0.34, 5.98, 20.88], [3.12, 2.85, 20.91], [5.24, 3.84, 22.21], [2.44, 0.7, 22.35], [5.22, 9.88, 2.74], [2.45, 6.91, 2.86], [0.35, 12.05, 4.16], [3.13, 9.07, 4.2], [5.23, 8.1, 5.54], [2.46, 11.23, 5.57], [0.36, 10.25, 6.92], [3.13, 7.25, 7.0], [5.24, 6.28, 8.31], [2.46, 9.42, 8.4], [0.38, 8.42, 9.72], [3.17, 11.6, 9.8], [2.45, 7.58, 11.15], [5.27, 10.49, 11.2], [3.17, 9.74, 12.54], [0.35, 6.58, 12.54], [2.49, 7.33, 13.78], [5.22, 10.5, 13.85], [0.3, 8.43, 15.33], [3.12, 11.35, 15.35], [5.22, 6.24, 16.68], [2.43, 9.24, 16.71], [0.34, 10.21, 18.06], [3.11, 7.09, 18.1], [5.22, 8.1, 19.48], [2.44, 11.09, 19.54], [0.34, 12.08, 20.88], [3.12, 8.95, 20.91], [5.24, 9.94, 22.21], [2.44, 6.81, 22.34], [1.89, 3.08, 2.24], [4.67, 1.55, 3.28], [3.72, 5.18, 3.63], [0.95, 3.69, 4.65], [1.86, 1.26, 5.1], [4.64, 5.84, 6.07], [3.73, 3.41, 6.47], [0.95, 1.88, 7.44], [1.84, 5.55, 7.87], [4.67, 4.03, 8.87], [3.7, 1.59, 9.29], [0.94, 6.11, 10.29], [1.88, 3.72, 10.63], [3.72, 5.91, 12.11], [1.04, 2.69, 12.97], [1.76, 5.18, 13.52], [4.68, 0.57, 14.47], [3.67, 2.95, 14.8], [0.89, 4.53, 15.82], [1.87, 0.87, 16.15], [4.61, 2.39, 17.2], [3.7, 4.83, 17.62], [0.91, 0.26, 18.6], [1.85, 2.71, 19.0], [4.64, 4.26, 19.98], [3.71, 0.58, 20.42], [0.92, 2.1, 21.44], [1.88, 4.57, 21.8], [4.68, 0.02, 22.84], [1.89, 9.2, 2.24], [4.66, 7.66, 3.27], [3.73, 11.29, 3.63], [0.95, 9.79, 4.64], [1.86, 7.37, 5.1], [4.65, 11.95, 6.08], [3.72, 9.51, 6.47], [0.93, 8.01, 7.5], [1.87, 11.65, 7.87], [4.65, 10.17, 8.89], [3.72, 7.68, 9.25], [0.95, 12.29, 10.24], [1.9, 9.88, 10.7], [4.59, 8.29, 11.58], [3.7, 11.94, 12.17], [1.66, 11.13, 13.42], [4.59, 6.74, 14.48], [3.64, 9.08, 14.73], [0.9, 10.63, 15.77], [1.83, 7.02, 16.13], [4.62, 8.5, 17.18], [3.69, 10.94, 17.61], [0.92, 6.38, 18.6], [1.86, 8.81, 18.99], [4.64, 10.37, 19.98], [3.72, 6.69, 20.41], [0.92, 8.2, 21.44], [1.88, 10.68, 21.8], [4.68, 6.13, 22.84], [5.01, 2.48, 11.94]], "top_of_the_easiest_route_A": [[5.26, 5.53, 0.01], [3.11, 4.83, 1.3], [0.39, 1.62, 1.34], [3.17, 4.68, 23.75], [0.33, 1.78, 23.78], [2.47, 2.48, 25.08], [5.26, 11.64, 0.01], [3.11, 10.94, 1.3], [0.39, 7.73, 1.34], [3.17, 10.78, 23.75], [0.33, 7.89, 23.78], [2.47, 8.59, 25.08], [4.61, 3.31, 0.41], [3.81, 0.9, 0.97], [0.95, 5.47, 1.93], [3.74, 2.42, 23.15], [1.02, 3.96, 24.11], [1.82, 0.26, 24.67], [4.61, 9.42, 0.41], [3.81, 7.01, 0.97], [0.95, 11.58, 1.93], [3.74, 8.52, 23.15], [1.02, 10.06, 24.11], [1.82, 6.37, 24.67], [5.21, 3.77, 2.73], [2.45, 0.8, 2.86], [0.34, 5.94, 4.14], [3.12, 2.95, 4.22], [5.21, 1.99, 5.53], [2.44, 5.1, 5.58], [0.36, 4.11, 6.96], [3.13, 1.12, 6.91], [5.28, 0.16, 8.3], [2.43, 3.26, 8.47], [0.27, 2.4, 9.59], [3.16, 5.45, 9.84], [2.22, 1.59, 10.79], [5.29, 4.3, 11.26], [3.07, 3.76, 12.6], [0.46, 0.62, 12.56], [2.41, 1.34, 14.08], [5.21, 4.57, 13.89], [0.35, 2.39, 15.34], [3.14, 5.38, 15.39], [5.24, 0.23, 16.73], [2.46, 3.21, 16.75], [0.36, 4.17, 18.09], [3.14, 1.06, 18.16], [5.24, 2.04, 19.5], [2.45, 5.03, 19.55], [0.35, 6.01, 20.89], [3.13, 2.88, 20.92], [5.24, 3.85, 22.22], [2.44, 0.71, 22.36], [5.22, 9.87, 2.73], [2.45, 6.91, 2.85], [0.33, 12.03, 4.15], [3.12, 9.06, 4.18], [5.22, 8.09, 5.52], [2.44, 11.21, 5.54], [0.3, 10.22, 6.91], [3.1, 7.26, 6.96], [5.17, 6.24, 8.25], [2.46, 9.42, 8.31], [0.37, 8.37, 9.6], [3.12, 11.59, 9.54], [2.44, 7.63, 11.22], [5.12, 10.65, 11.21], [3.17, 9.76, 12.57], [0.36, 6.8, 12.61], [2.52, 7.46, 13.85], [5.23, 10.63, 13.89], [0.35, 8.46, 15.19], [3.14, 11.46, 15.5], [5.23, 6.33, 16.73], [2.45, 9.3, 16.76], [0.34, 10.28, 18.12], [3.12, 7.16, 18.13], [5.24, 8.15, 19.52], [2.45, 11.14, 19.57], [0.34, 12.11, 20.9], [3.13, 8.98, 20.93], [5.24, 9.96, 22.22], [2.44, 6.82, 22.35], [1.89, 3.08, 2.25], [4.65, 1.55, 3.27], [3.7, 5.17, 3.63], [0.94, 3.68, 4.66], [1.82, 1.25, 5.07], [4.61, 5.84, 6.05], [3.68, 3.39, 6.52], [0.92, 1.83, 7.47], [1.9, 5.52, 7.89], [4.69, 4.05, 8.95], [3.73, 1.56, 9.1], [0.92, 6.17, 10.33], [1.7, 3.85, 10.68], [3.88, 5.93, 12.09], [1.0, 2.82, 13.04], [1.76, 5.32, 13.5], [4.6, 0.61, 14.48], [3.71, 3.09, 14.8], [0.93, 4.63, 15.82], [1.84, 0.97, 16.28], [4.66, 2.47, 17.18], [3.72, 4.91, 17.64], [0.94, 0.33, 18.65], [1.86, 2.76, 19.02], [4.64, 4.3, 20.01], [3.74, 0.62, 20.45], [0.94, 2.12, 21.46], [1.88, 4.59, 21.81], [4.67, 0.03, 22.85], [1.88, 9.2, 2.23], [4.66, 7.65, 3.26], [3.72, 11.28, 3.61], [0.94, 9.78, 4.64], [1.84, 7.36, 5.07], [4.66, 11.91, 6.05], [3.73, 9.51, 6.43], [0.94, 7.99, 7.42], [1.76, 11.67, 7.79], [4.62, 10.17, 8.85], [3.71, 7.68, 9.24], [1.82, 9.82, 10.51], [4.67, 8.35, 11.54], [2.63, 11.79, 11.63], [1.04, 9.04, 12.88], [1.81, 11.32, 13.72], [4.68, 6.8, 14.47], [3.71, 9.2, 14.81], [0.86, 10.67, 15.88], [1.86, 7.09, 16.17], [4.63, 8.58, 17.23], [3.74, 11.01, 17.68], [0.94, 6.44, 18.63], [1.86, 8.88, 19.02], [4.65, 10.41, 20.01], [3.73, 6.73, 20.44], [0.93, 8.23, 21.45], [1.88, 10.7, 21.82], [4.67, 6.14, 22.85], [4.29, 2.01, 11.71]]}, "notes_on_the_results": {"doubts": ["For Cl in place of Si, with one Si vacancy, at the boundary: its route along [001] passes a form with an atom on another element's site, and such routes weren't sought systematically.", "For Cl in place of Si, with one Si vacancy, at the boundary: its route along [1-10] passes a form with an atom on another element's site, and such routes weren't sought systematically."]}, "run_times": ["search for forms and paths on the learned potential PET-MAD (143 atoms): 3,976 s on 16 vCPUs (AMD EPYC).", "r²SCAN relaxations of forms, paths and saddles in the DFT code, 35 runs (95 to 143 atoms): 126 to 3,234 s each on 8 vCPUs (AMD EPYC, Intel Xeon).", "search for forms and paths on the learned potential PET-MAD, 12 runs (95 to 143 atoms): 3 to 813 s each on 8 vCPUs (AMD EPYC, Intel Xeon).", "r²SCAN single point, with a search for lower electronic states, in the DFT code, 8 runs (143 atoms): 569 to 917 s each on 16 vCPUs (AMD EPYC, AMD EPYC 9755, Intel Xeon, Intel Xeon 6975P-C).", "PBEsol stresses of the perfect crystal, for its lattice, in the DFT code (8 atoms): 54 s on 16 vCPUs (AMD EPYC).", "PBEsol single point, with a search for lower electronic states, in the DFT code, 4 runs (143 to 144 atoms): 23 to 29 s each on one H100.", "RPBE stresses of the perfect crystal, for its lattice, in the DFT code (8 atoms): 49 s on 16 vCPUs (AMD EPYC).", "RPBE single point, with a search for lower electronic states, in the DFT code, 4 runs (143 to 144 atoms): 20 to 30 s each on one H100.", "r²SCAN single point, with a search for lower electronic states, in the DFT code (144 atoms): 32 s on one H200.", "r²SCAN single point, with a search for lower electronic states, in the DFT code, 5 runs (95 to 96 atoms): 314 to 640 s each on 8 vCPUs (AMD EPYC, Intel Xeon).", "PBEsol single point, with a search for lower electronic states, in the DFT code, 3 runs (95 to 96 atoms): 559 to 982 s each on 8 vCPUs (Intel Xeon).", "RPBE single point, with a search for lower electronic states, in the DFT code, 3 runs (95 to 96 atoms): 241 to 784 s each on 8 vCPUs (Intel Xeon)."]}